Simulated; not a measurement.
{"series": "Defects on a site of Ge in rutile GeO2, at the charge +1", "what_changes": "the guest", "about": "These values are gathered from the members' own records, and the series may have further members that aren't given here. A pair of members is compared in the methods that have both. The methods disagree on it if two put it in opposite orders, each by more than any stated margin, and it's otherwise too close to tell if one is within that margin. Signs are counted likewise. A percentage is null where the mean size is within the margin. Agreement between methods doesn't show that they're right.", "quantities": [{"quantity": "the relaxation volume with the Fermi level tied to the conduction band's edge, in Å³", "methods_and_checks": ["Plane-wave PAW DFT, from supercells' stresses, with each method on its own lattice. Against measurements, and as a share of their mean size, HSE06 missed the volumes of 12 dopants in Si, Ge, GaAs and diamond by 20% on average, the pressure shifts of 16 levels in Si, Ge, GaAs and InP by 19%, and the traceless dipoles of 6 defects in Si and diamond by 26%, with every clear sign right. Most of those levels' shifts are largely the band's own. No other host was checked, and so no oxide or nitride."], "members": [{"member": "Ag on a site of Ge", "HSE06": 13.5, "DD-r²SCAN": 13.2, "r²SCAN": 13.9}, {"member": "As on a site of Ge", "HSE06": 7.7, "DD-r²SCAN": 7.5, "r²SCAN": 7.6}, {"member": "Au on a site of Ge", "HSE06": 14.0, "DD-r²SCAN": 13.8, "r²SCAN": 14.3}, {"member": "Cr on a site of Ge", "HSE06": 8.1, "DD-r²SCAN": 8.2, "r²SCAN": 8.3}, {"member": "Fe on a site of Ge", "HSE06": 8.0, "DD-r²SCAN": 8.0, "r²SCAN": 7.7}, {"member": "Ir on a site of Ge", "HSE06": 12.7, "DD-r²SCAN": 12.7, "r²SCAN": 12.9}, {"member": "Mo on a site of Ge", "HSE06": 13.6, "DD-r²SCAN": 13.7, "r²SCAN": 13.8}, {"member": "Nb on a site of Ge", "HSE06": 15.7, "DD-r²SCAN": 15.7, "r²SCAN": 15.7}, {"member": "Os on a site of Ge", "HSE06": 13.7, "DD-r²SCAN": 13.7, "r²SCAN": 13.7}, {"member": "Pt on a site of Ge", "HSE06": 12.7, "DD-r²SCAN": 12.7, "r²SCAN": 13.1}, {"member": "Rh on a site of Ge", "HSE06": 11.8, "DD-r²SCAN": 11.7, "r²SCAN": 12.0}, {"member": "Ru on a site of Ge", "HSE06": 12.7, "DD-r²SCAN": 12.7, "r²SCAN": 12.9}, {"member": "Sb on a site of Ge", "HSE06": 15.0, "DD-r²SCAN": 14.7, "r²SCAN": 14.9}, {"member": "Ta on a site of Ge", "HSE06": 15.9, "DD-r²SCAN": 15.9, "r²SCAN": 15.7}, {"member": "Tc on a site of Ge", "HSE06": 12.9, "DD-r²SCAN": 13.0, "r²SCAN": 13.0}, {"member": "W on a site of Ge", "HSE06": 14.2, "DD-r²SCAN": 14.2, "r²SCAN": 14.2}, {"member": "Y on a site of Ge", "HSE06": 26.0, "DD-r²SCAN": 25.6, "HSEsol": 24.9}, {"member": "vanadium on a site of Ge", "HSE06": 9.9, "DD-r²SCAN": 9.5, "r²SCAN": 9.5}], "agreement": {"margin": 0.7, "all methods": {"on_each_member's_sign": {"agree": 18, "disagree": 0}, "on_each_pair's_order": {"agree": 122, "disagree": 0, "too_close_to_tell": 31}}, "DD-r²SCAN against HSE06": {"on_each_member's_sign": {"agree": 18, "disagree": 0}, "on_each_pair's_order": {"agree": 125, "disagree": 0, "too_close_to_tell": 28}, "mean_difference": -0.0889, "mean_absolute_difference_as_percent_of_the_mean_size": 0.9, "mean_absolute_difference_in_changes_between_members_as_percent_of_their_mean_size": 4.5}, "r²SCAN against HSE06": {"on_each_member's_sign": {"agree": 17, "disagree": 0}, "on_each_pair's_order": {"agree": 108, "disagree": 0, "too_close_to_tell": 28}, "mean_difference": 0.0647, "mean_absolute_difference_as_percent_of_the_mean_size": 1.6, "mean_absolute_difference_in_changes_between_members_as_percent_of_their_mean_size": 9.2}}}]}